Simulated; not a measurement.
{"reaction": "WO2Cl2 + GeH3 → WO2Cl + GeH3Cl", "what": "Abstraction in the gas: GeH3 takes Cl from W.", "about": "One reaction of two uncharged molecules in the gas. The first is a precursor for atomic layer or chemical vapour deposition, a fragment of one or the product of its earlier exchanges, and the other a co-reactant, etchant, by-product or radical that it may meet. Such reactions run where doses overlap, and are only analogues of those on a surface. The reaction was listed by rule, so the same pair may react faster in another way, and its molecules may never have been made. Each is taken as a monomer, though some, such as BH3 and many of Al's, dimerise. Formulas show which atoms are joined, and no multiple bonds.", "method": {"program": "PySCF 2.15.1, in Gaussian basis sets with density fitting. Elements beyond Kr have scalar-relativistic core potentials, and lighter ones no relativity.", "search": "The learned potential OrbMol-v2 searched each molecule's shapes, conformers and spins. It sought the path from random guesses with the bonds half made, and by drawing the free molecules together, and followed each saddle down on both sides. Isomers of one complex are taken to interconvert freely.", "structures": "The lowest few forms of each molecule and the lowest path's saddles were relaxed in ωB97X-D3(BJ), in def2-TZVP with def2-SVP on C and H. So were that path's intermediates, and the reactants' complex and the deepest one where the potential binds them by over 34 kJ/mol, in one whole spin. That functional also gave the harmonic vibrations (by finite differences), the dipoles, the Mayer bond orders and the Hirshfeld charges, whose free atoms are spherical, spin-restricted Hartree–Fock ones.", "energies": "Single points on those structures in def2-TZVPD, with no counterpoise correction. ωB97M-V is the main method, and each molecule has the spin that is lowest in it. Open shells are unrestricted, and so is a singlet saddle, pair's complex or molecule with a partly filled d shell, where ωB97X-D3(BJ) finds that lower. Those states were tested for stability only in that functional, from which the others start. The d⁰ molecules of Cr, Ru and Os were tested too, unless a doubt says otherwise, but are taken as open shells only where all four functionals prefer that by 8 kJ/mol or more, since exact exchange favours it. Other singlet molecules are restricted and untested. r²SCAN has no exact exchange, and usually puts barriers too low. Spin–orbit coupling is left out, but for the levels of free O, OH and halogen atoms, which are from separate first-order PBE0 runs in our DFT code.", "CCSD(T)": "On restricted Hartree–Fock orbitals with a frozen core, in def2-TZVPP, plus MP2's change on going to def2-QZVPP. It isn't extrapolated to a complete basis. Transition metals' outer s and p shells, and the d shells of Ga to Br and In to I, are correlated in these valence bases with no counterpoise correction, which overbinds their saddles and complexes (by up to 26 kJ/mol, or 39%, in a few tests in MP2).", "thermal_terms": "Ideal gases at 1 bar, of rigid rotors with unscaled harmonic vibrations, each in one conformer. The entropy of modes under about 100 cm⁻¹ is damped by Grimme's formula. All the methods share these terms.", "rates": "Transition-state theory from the free reactants over each saddle, with Eckart's tunnelling. That is in series with their meeting, as hard spheres 5 Å across, and with the products' parting, by detailed balance with such a meeting (or for a single product, with its falling apart at kT/h). They're forward rates, in the limit of high pressure, with any complex in a steady state. An error of 10 kJ/mol changes one eightfold at 300 °C. The shared entropies' error can be tenfold too, and isn't in the spread."}, "known_errors": ["Against measurements on small molecules, ωB97M-V missed three of our five marks. Its reaction enthalpies are off by 7 kJ/mol on average (8%) in 27 cases with no transition metal, which passed, and by 20 (24%) in 14 with one, which missed. Its 16 rates of abstraction are off threefold on average, which passed. Its 12 other rates are off twentyfold, and their changes between like cases by 106%, which missed. The worst are its only two of transition metals: Ti(NMe2)4 with NH3 is ten million times too slow, for no known reason, and Fe(CO)4 with H2, which changes spin, 20,000 times too fast. Its 20 activation energies are off by 7 kJ/mol (42%), which missed. In that order CCSD(T), which lacks that Ti case, is off by 6%, 16%, elevenfold, eightfold and 21%. Four more cases have no calculated rate. Nearly all the rates are of silanes and germanes, and none is of Mo, W, Ru, Rh or Ir, nor of an exchange between centres, a silylation, an addition to an oxo or a transfer of O.", "In 47 random cases with a rate, most of them small, a separate search from other random starts gave one over ten times higher in 1 (2%), by 300,000 times, and over ten times lower in 2.", "DFT refines only the potential's lowest saddle for a stage, unless that fails. "], "molecules": {"WO2Cl2": {"spin": "singlet", "reacting_bonds": ["W–Cl 2.25 Å, order 1.09"], "charges_e": ["W +0.78"], "dipole_D": 1.84, "symmetry_number": 2}, "GeH3": {"spin": "doublet", "dipole_D": 0.02, "symmetry_number": 3}, "WO2Cl": {"spin": "doublet", "charges_e": ["W +0.77"], "dipole_D": 2.35, "symmetry_number": 1}, "GeH3Cl": {"spin": "singlet", "reacting_bonds": ["Ge–Cl 2.15 Å, order 1.01"], "charges_e": ["Ge +0.33"], "dipole_D": 2.04, "symmetry_number": 3}}, "reaction_enthalpy_at_298_K_kJ_mol": {"ωB97M-V": 29.0, "PW6B95-D3(BJ)": 36.5, "PBE0-D3(BJ)": 39.6, "r²SCAN-D4": 52.7, "CCSD(T)": 36.1, "range": "23.7 kJ/mol, 61% of their mean size", "signs": "agree"}, "of_which_zero_point_kJ_mol": 6.0, "reaction_entropy_at_298_K_J_mol_K": 18.5, "ωB97M-V_reaction_free_energy_at_1_bar_kJ_mol": {"100 °C": 22.2, "200 °C": 20.6, "300 °C": 19.2, "400 °C": 17.8}, "paths": [{"whole_spin": "doublet", "tries": 264, "path": "The lowest found. A lower one may exist.", "stages": [{"saddle_between": "the reactants' complex and the products' complex, by descents in DFT", "imaginary_mode_cm-1": "186i", "enthalpy_over_the_free_reactants_at_298_K_kJ_mol": {"ωB97M-V": 10.5, "PW6B95-D3(BJ)": 5.5, "PBE0-D3(BJ)": 7.1, "r²SCAN-D4": 16.9, "CCSD(T)": 17.5, "range": "12.0 kJ/mol, 104% of their mean size", "signs": "agree"}, "of_which_zero_point_kJ_mol": 7.8, "entropy_at_298_K_J_mol_K": -147.8, "parting": ["W–Cl 2.47 Å, order 0.56"], "forming": ["Ge–Cl 2.37 Å, order 0.60"], "other_bonds_between_the_two": ["W–Ge 2.90 Å, order 0.36"], "charge_on_the_first_reactants_atoms_e": -0.28, "spin_on_them": 0.81, "structure_Å": "W 0.00 0.00 0.00; Cl -1.70 1.37 0.74; Cl -1.34 -0.29 -2.05; O 1.46 0.85 -0.20; O 0.19 -1.36 1.02; Ge 0.42 -1.88 -2.17; H 1.85 -1.52 -1.75; H 0.33 -1.94 -3.70; H -0.20 -3.07 -1.47"}], "lowest_complexes_found": [{"what": "the reactants' complex", "enthalpy_over_the_free_reactants_at_298_K_kJ_mol": {"ωB97M-V": -15.9, "PW6B95-D3(BJ)": -26.2, "PBE0-D3(BJ)": -24.6, "r²SCAN-D4": -20.9, "range": "10.3 kJ/mol, 47% of their mean size", "signs": "agree"}, "entropy_at_298_K_J_mol_K": -143.8, "parting": ["W–Cl 2.31 Å, order 0.97"], "forming": ["Ge–Cl 3.14 Å, order 0.09"], "other_bonds_between_the_two": ["W–Ge 2.80 Å, order 0.45"], "charge_on_the_first_reactants_atoms_e": -0.2, "spin_on_them": 0.54}, {"what": "an intermediate with both the old and the new bonds, off the path that was found", "enthalpy_over_the_free_reactants_at_298_K_kJ_mol": {"ωB97M-V": -28.1, "PW6B95-D3(BJ)": -21.1, "PBE0-D3(BJ)": -18.7, "r²SCAN-D4": -1.1, "range": "27.0 kJ/mol, 157% of their mean size", "signs": "too near zero to tell"}, "entropy_at_298_K_J_mol_K": -139.2, "parting": ["W–Cl 2.50 Å, order 0.47"], "forming": ["Ge–Cl 2.25 Å, order 0.73"], "charge_on_the_first_reactants_atoms_e": -0.29, "spin_on_them": 0.96}]}], "rates": {"°C": [100, 200, 300, 400], "log10_rate_constant_cm3_per_molecule_and_s": {"ωB97M-V": [-15.7, -15.2, -14.9, -14.6], "PW6B95-D3(BJ)": [-15.0, -14.7, -14.4, -14.3], "PBE0-D3(BJ)": [-15.2, -14.8, -14.6, -14.4], "r²SCAN-D4": [-16.7, -15.9, -15.5, -15.1], "CCSD(T)": [-16.6, -16.0, -15.5, -15.2], "range": [1.7, 1.3, 1.1, 0.9]}, "ωB97M-V_log10_chance_per_collision": [-6.1, -5.7, -5.4, -5.2], "ωB97M-V_limited_at_300_°C_by": "a saddle", "ωB97M-V_tunnelling_factor_at_the_highest_saddle": [1.0, 1.0, 1.0, 1.0]}, "doubts": ["An open 5d shell has strong spin–orbit coupling, which is left out, and can move these energies by tens of kJ/mol."], "run_times": ["search over shapes, conformers and spins, with the learned potential OrbMol-v2, 4 runs (4 to 5 atoms): 11 to 18 s each on 4 vCPUs (AMD EPYC, Intel Xeon).", "ωB97X-D3(BJ) relaxations and vibrations, and single points in four functionals, in PySCF (5 atoms): 180 s on 8 vCPUs (AMD EPYC).", "ωB97X-D3(BJ) relaxations and vibrations, and single points in four functionals, in PySCF, 2 runs (4 to 5 atoms): 32 to 82 s each on 4 vCPUs (AMD EPYC).", "ωB97X-D3(BJ) relaxations and vibrations, and single points in four functionals, in PySCF (4 atoms): 303 s on 16 vCPUs (AMD EPYC).", "search for a reaction's path, with the learned potential OrbMol-v2, 2 runs (9 atoms): 263 to 301 s each on 16 vCPUs (AMD EPYC, Intel Xeon).", "ωB97X-D3(BJ) saddle search and vibrations, and single points in four functionals, in PySCF (9 atoms): 1,748 s on 8 vCPUs (AMD EPYC).", "ωB97X-D3(BJ) relaxation of a complex, its vibrations, and single points in four functionals, in PySCF, 2 runs (9 atoms): 984 to 1,487 s each on 8 vCPUs (AMD EPYC).", "CCSD(T) in a triple-zeta basis, and MP2 in that and a quadruple-zeta one, in PySCF (9 atoms): 5,742 s on 32 vCPUs (AMD EPYC).", "CCSD(T) in a triple-zeta basis, and MP2 in that and a quadruple-zeta one, in PySCF, 2 runs (4 to 5 atoms): 248 to 308 s each on 8 vCPUs (AMD EPYC).", "CCSD(T) in a triple-zeta basis, and MP2 in that and a quadruple-zeta one, in PySCF, 2 runs (4 to 5 atoms): 41 to 65 s each on 4 vCPUs (AMD EPYC)."]}